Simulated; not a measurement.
{"formula": "La2PtSn4", "space_group": "Amm2", "property": "orbital make-up of the electronic states", "method": {"name": "r²SCAN, with Löwdin's projections of the states", "program": "our DFT code", "known_error": "In our tests on 61 crystals, our DFT code and VASP agreed within 0.05 eV on a centre and 1 point on a share nine times in ten, but another choice of orbitals often changes a share by 10 to 60% of itself, and typically moves a centre by 0.1 eV, or by 0.3 for an early metal's d and 0.7 for a metal's p."}, "notes": ["Our DFT code projects the states on free atoms' orbitals, made orthogonal by Löwdin's method, and our own script averages over energy, so counts and shares are approximate.", "A shell's centre is the mean energy of the middle 80% of its filled states, over all its element's atoms, and its marks are the means around their 10% and 90% points. Its count includes its share of the bonds, so a formally empty shell has one too.", "Energies are from the Fermi level, and states are counted down to −12 eV, or −17 for La 5d, Sn 5s and Sn 5p. A shell may have gaps between its marks, so its centre is a mean and needn't be a level. Weight in a distant band can pull a mark far out, and the centre too.", "Densities of states are of both spins, and are converged to about 5%, except beside narrow peaks and in dips. Those at the Fermi level are averaged over about 0.1 eV, so beside a steep edge they take in its tail.", "The rest of the states lies in shells that aren't named, such as most elements' outer s, or in no orbital, as between the atoms. Most metals' empty p shells aren't projected on, so their neighbours' counts and shares take in part of that weight.", "The d shell of La is wide enough to take in part of the neighbours' states, so its weight in the filled states and at the Fermi level can be too high.", "The f shell of La is empty in the free atom, so its count is mixed in from other states, and its weight in the filled states and at the Fermi level depends much on the projection.", "These states are calculated without spin–orbit coupling, which would split Pt 5d and Sn 5p."], "structure": {"cell": {"a": 4.553, "b": 4.551, "c": 18.544}, "sites": [["La", "2a", 0, 0, 0], ["La", "2b", 0.5, 0, 0.2153], ["Pt", "2a", 0, 0, 0.7903], ["Sn", "2a", 0, 0, 0.3683], ["Sn", "2a", 0, 0, 0.6496], ["Sn", "2b", 0.5, 0, 0.5535], ["Sn", "2b", 0.5, 0, 0.8675]], "relaxed_in": "r²SCAN", "starting_structure": "a guess, made by putting other elements into a structure that a learned potential had relaxed, and scaling its cell"}, "values": {"filled_shells": {"La 5d": {"electrons_per_atom": 2.1, "centre_eV": -2.14, "lower_mark_eV": -6.9, "upper_mark_eV": -0.4}, "La 4f": {"electrons_per_atom": 0.2, "centre_eV": -1.39, "lower_mark_eV": -4.7, "upper_mark_eV": -0.2}, "Pt 5d": {"electrons_per_atom": 9.0, "centre_eV": -3.65, "lower_mark_eV": -5.2, "upper_mark_eV": -1.8}, "Sn 5s": {"electrons_per_atom": 1.4, "centre_eV": -7.35, "lower_mark_eV": -9.4, "upper_mark_eV": -2.9}, "Sn 5p": {"electrons_per_atom": 2.7, "centre_eV": -2.54, "lower_mark_eV": -6.4, "upper_mark_eV": -0.7}}, "states_at_the_fermi_level_per_eV_per_atom": 0.39, "mean_states_per_eV_per_atom_in_ranges_from_the_fermi_level": {"−1.5 to 0 eV": 0.69, "−0.3 to 0 eV": 0.41, "0 to 0.3 eV": 0.37, "0 to 1.5 eV": 0.46}, "shares_at_the_fermi_level_percent": {"Sn 5p": 41, "La 5d": 36, "Pt 5d": 8, "La 4f": 6, "Sn 5s": 5, "the rest": 4}, "states_at_the_fermi_level_per_eV_per_atom_of_its_element": {"La 5d": 0.48, "La 4f": 0.088, "Pt 5d": 0.22, "Sn 5s": 0.037, "Sn 5p": 0.28}}, "ground_state": {"method": "r²SCAN", "program": "our DFT code", "energy_above_hull_meV_per_atom": 18, "magnetic_order": "none"}, "notes_on_the_results": {"notes": ["Within 1.5 eV of the Fermi level the density of states, per eV and atom and averaged over about 0.1 eV, is highest (1.01) at −1.20 eV. It stays above half of that from −1.63 to −0.48 eV, which reaches beyond those 1.5 eV. Within 1.5 eV of the Fermi level it is lowest (0.26) at +0.55 eV.", "The remaining notes are on the crystal's structure and ground state.", "The crystal lies 18 meV per atom above another structure of this formula, one built by analogy in space group Pnma."]}, "run_times": {"this_property": ["Our DFT code, r²SCAN single point with density of states (7 atoms, 8×8×8 k-mesh, 15×15×15 k-mesh for the density of states): 60 s on 16 vCPUs (AMD EPYC)."]}}